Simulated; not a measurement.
{"reaction": "RhCp + CH3CH2I → Rh(C2H5)CpI", "what": "Oxidative addition in the gas: the metal inserts into the C–I bond of CH3CH2I.", "abbreviations": {"Cp": "cyclopentadienyl, C5H5"}, "about": "One reaction of two uncharged molecules in the gas. The first is a precursor for atomic layer or chemical vapour deposition, a fragment of one or the product of its earlier exchanges, and the other a co-reactant, etchant, by-product or radical that it may meet. Such reactions run where doses overlap, and are only analogues of those on a surface. The reaction was listed by rule, so the same pair may react faster in another way, and its molecules may never have been made. Each is taken as a monomer, though some, such as BH3 and many of Al's, dimerise. Formulas show which atoms are joined, and no multiple bonds.", "method": {"program": "PySCF 2.15.1, in Gaussian basis sets with density fitting. Elements beyond Kr have scalar-relativistic core potentials, and lighter ones no relativity.", "search": "The learned potential OrbMol-v2 searched each molecule's shapes, conformers and spins. It sought the path from random guesses with the bonds half made, and by drawing the free molecules together, and followed each saddle down on both sides. Isomers of one complex are taken to interconvert freely.", "structures": "The lowest few forms of each molecule and the lowest path's saddles were relaxed in ωB97X-D3(BJ), in def2-TZVP with def2-SVP on C and H. So were that path's intermediates, and the reactants' complex and the deepest one where the potential binds them by over 34 kJ/mol, in one whole spin. That functional also gave the harmonic vibrations (by finite differences), the dipoles, the Mayer bond orders and the Hirshfeld charges, whose free atoms are spherical, spin-restricted Hartree–Fock ones.", "energies": "Single points on those structures in def2-TZVPD, with no counterpoise correction. ωB97M-V is the main method, and each molecule has the spin that is lowest in it. Open shells are unrestricted, and so is a singlet saddle, pair's complex or molecule with a partly filled d shell, where ωB97X-D3(BJ) finds that lower. Those states were tested for stability only in that functional, from which the others start. The d⁰ molecules of Cr, Ru and Os were tested too, unless a doubt says otherwise, but are taken as open shells only where all four functionals prefer that by 8 kJ/mol or more, since exact exchange favours it. Other singlet molecules are restricted and untested. r²SCAN has no exact exchange, and usually puts barriers too low. Spin–orbit coupling is left out, but for the levels of free O, OH and halogen atoms, which are from separate first-order PBE0 runs in our DFT code.", "CCSD(T)": "On restricted Hartree–Fock orbitals with a frozen core, in def2-TZVPP, plus MP2's change on going to def2-QZVPP. It isn't extrapolated to a complete basis. Transition metals' outer s and p shells, and the d shells of Ga to Br and In to I, are correlated in these valence bases with no counterpoise correction, which overbinds their saddles and complexes (by up to 26 kJ/mol, or 39%, in a few tests in MP2).", "thermal_terms": "Ideal gases at 1 bar, of rigid rotors with unscaled harmonic vibrations, each in one conformer. The entropy of modes under about 100 cm⁻¹ is damped by Grimme's formula. All the methods share these terms.", "rates": "Transition-state theory from the free reactants over each saddle, with Eckart's tunnelling. That is in series with their meeting, as hard spheres 5 Å across, and with the products' parting, by detailed balance with such a meeting (or for a single product, with its falling apart at kT/h). They're forward rates, in the limit of high pressure, with any complex in a steady state. An error of 10 kJ/mol changes one eightfold at 300 °C. The shared entropies' error can be tenfold too, and isn't in the spread."}, "known_errors": ["Against measurements on small molecules, ωB97M-V missed three of our five marks. Its reaction enthalpies are off by 7 kJ/mol on average (8%) in 27 cases with no transition metal, which passed, and by 20 (24%) in 14 with one, which missed. Its 16 rates of abstraction are off threefold on average, which passed. Its 12 other rates are off twentyfold, and their changes between like cases by 106%, which missed. The worst are its only two of transition metals: Ti(NMe2)4 with NH3 is ten million times too slow, for no known reason, and Fe(CO)4 with H2, which changes spin, 20,000 times too fast. Its 20 activation energies are off by 7 kJ/mol (42%), which missed. In that order CCSD(T), which lacks that Ti case, is off by 6%, 16%, elevenfold, eightfold and 21%. Four more cases have no calculated rate. Nearly all the rates are of silanes and germanes, and none is of Mo, W, Ru, Rh or Ir, nor of an exchange between centres, a silylation, an addition to an oxo or a transfer of O.", "In 47 random cases with a rate, most of them small, a separate search from other random starts gave one over ten times higher in 1 (2%), by 300,000 times, and over ten times lower in 2.", "DFT refines only the potential's lowest saddle for a stage, unless that fails. "], "molecules": {"RhCp": {"spin": "triplet", "other_spins_over_it_kJ_mol": {"singlet, as one determinant that mixes spins (⟨S²⟩ is 1.01 in ωB97M-V), so the pure spin's gap can be twice this": {"ωB97M-V": 27.8, "PW6B95-D3(BJ)": 25.3, "PBE0-D3(BJ)": 26.3, "r²SCAN-D4": 24.7}}, "charges_e": ["Rh +0.23"], "dipole_D": 1.63, "symmetry_number": 5}, "CH3CH2I": {"spin": "singlet", "reacting_bonds": ["C–I 2.13 Å, order 1.03"], "charges_e": ["C -0.08"], "dipole_D": 1.91, "symmetry_number": 1}, "Rh(C2H5)CpI": {"spin": "singlet", "reacting_bonds": ["Rh–C 2.03 Å, order 0.90", "Rh–I 2.61 Å, order 0.85"], "charges_e": ["Rh +0.33"], "dipole_D": 5.91, "symmetry_number": 1}}, "the_parted_bond_in_the_product": "C–I 3.30 Å, order 0.00", "reaction_enthalpy_at_298_K_kJ_mol": {"ωB97M-V": -240.9, "PW6B95-D3(BJ)": -249.7, "PBE0-D3(BJ)": -257.0, "r²SCAN-D4": -293.0, "CCSD(T)": -289.8, "range": "52.1 kJ/mol, 20% of their mean size", "signs": "agree"}, "of_which_zero_point_kJ_mol": 5.4, "reaction_entropy_at_298_K_J_mol_K": -184.3, "ωB97M-V_reaction_free_energy_at_1_bar_kJ_mol": {"100 °C": -171.7, "200 °C": -152.6, "300 °C": -133.7, "400 °C": -114.9}, "paths": [{"whole_spin": "singlet", "tries": 80, "path": "The lowest found. A lower one may exist.", "stages": [{"no_barrier": "On the potential the free reactants can fall together into the product with no barrier. ωB97X-D3(BJ) single points at 22 places on that approach, from +50 to -230 kJ/mol over those molecules in their lowest spins, show none over 4 kJ/mol, though one between two of them wouldn't show, and that functional and basis tend to bind more than ωB97M-V does."}]}, {"whole_spin": "triplet", "tries": 176, "path": "The lowest found. A lower one may exist.", "stages": [{"saddle_between": "the reactants' complex and the product, by descents in DFT", "imaginary_mode_cm-1": "237i", "enthalpy_over_the_free_reactants_at_298_K_kJ_mol": {"ωB97M-V": -41.4, "PW6B95-D3(BJ)": -56.2, "PBE0-D3(BJ)": -62.4, "r²SCAN-D4": -90.9, "range": "49.5 kJ/mol, 79% of their mean size", "signs": "agree"}, "of_which_zero_point_kJ_mol": -1.7, "entropy_at_298_K_J_mol_K": -152.6, "parting": ["C–I 2.29 Å, order 0.80"], "forming": ["Rh–C 2.38 Å, order 0.28", "Rh–I 2.61 Å, order 0.55"], "other_bonds_between_the_two": ["Rh–H 1.94 Å, order 0.14"], "charge_on_the_first_reactants_atoms_e": -0.05, "spin_on_them": 1.65, "structure_Å": "Rh 0.00 0.00 0.00; C 0.52 1.67 -1.42; H 1.53 1.85 -1.77; C -0.47 0.87 -2.06; H -0.32 0.30 -2.98; C -1.66 0.93 -1.29; H -2.60 0.43 -1.53; C -1.43 1.78 -0.18; H -2.15 2.06 0.59; C -0.08 2.25 -0.25; H 0.40 2.94 0.44; C -1.89 -2.42 1.36; H -1.76 -3.51 1.34; H -2.37 -2.11 0.42; H -2.57 -2.18 2.19; C -0.57 -1.71 1.56; H -0.01 -2.04 2.44; H -0.72 -0.60 1.70; I 0.92 -2.44 -0.01"}], "lowest_complexes_found": [{"what": "the reactants' complex", "enthalpy_over_the_free_reactants_at_298_K_kJ_mol": {"ωB97M-V": -87.2, "PW6B95-D3(BJ)": -92.4, "PBE0-D3(BJ)": -100.3, "r²SCAN-D4": -116.2, "range": "29.0 kJ/mol, 29% of their mean size", "signs": "agree"}, "entropy_at_298_K_J_mol_K": -135.1, "parting": ["C–I 2.14 Å, order 0.99"], "forming": ["Rh–C 3.78 Å, order 0.00", "Rh–I 2.59 Å, order 0.59"], "charge_on_the_first_reactants_atoms_e": -0.17, "spin_on_them": 1.88}]}], "rates": {"whole_spin": "singlet", "no_saddle": "The methods enter only by the reaction's free energy, so their agreement says nothing of the rate's error.", "°C": [100, 200, 300, 400], "log10_rate_constant_cm3_per_molecule_and_s": {"hard spheres": [-9.6, -9.6, -9.5, -9.5]}, "ωB97M-V_log10_chance_per_collision": [0.0, 0.0, 0.0, 0.0], "ωB97M-V_limited_at_300_°C_by": "the reactants' meeting, so this is only a ceiling, and the need to line up can make the real rate far lower"}, "doubts": ["A single product has to lose its energy in collisions, so at a reactor's low pressure the rate can be far lower, or the product may fall apart in another way.", "Only side-on paths were sought, and none by attack on the carbon's back or by radicals.", "Some of these results are doubtful; see the notes after them."], "notes_on_the_results": {"doubts": ["The rate is the singlet path's, which the reactants in their lowest spins can reach only by a change of spin. That crossing wasn't calculated, and can make it far slower.", "The triplet path, which the reactants enter with no crossing, gives a log10 rate constant of -10.6 at 300 °C in ωB97M-V, which is what would remain if they never crossed on the way in."]}, "run_times": ["search over shapes, conformers and spins, with the learned potential OrbMol-v2, 3 runs (8 to 19 atoms): 19 to 95 s each on 4 vCPUs (AMD EPYC, Intel Xeon).", "ωB97X-D3(BJ) relaxations and vibrations, and single points in four functionals, in PySCF, 2 runs (11 to 19 atoms): 617 to 2,413 s each on 8 vCPUs (AMD EPYC).", "ωB97X-D3(BJ) relaxations and vibrations, and single points in four functionals, in PySCF (8 atoms): 100 s on 4 vCPUs (AMD EPYC).", "search for a reaction's path, with the learned potential OrbMol-v2, 3 runs (19 atoms): 305 to 710 s each on 16 vCPUs (AMD EPYC).", "ωB97X-D3(BJ) single points along a path, in PySCF (19 atoms): 1,595 s on 8 vCPUs (AMD EPYC).", "ωB97X-D3(BJ) saddle search and vibrations, and single points in four functionals, in PySCF (19 atoms): 4,991 s on 8 vCPUs (AMD EPYC).", "ωB97X-D3(BJ) relaxation of a complex, its vibrations, and single points in four functionals, in PySCF (19 atoms): 2,811 s on 8 vCPUs (AMD EPYC).", "CCSD(T) in a triple-zeta basis, and MP2 in that and a quadruple-zeta one, in PySCF (11 atoms): 3,381 s on 16 vCPUs (AMD EPYC).", "CCSD(T) in a triple-zeta basis, and MP2 in that and a quadruple-zeta one, in PySCF (8 atoms): 102 s on 8 vCPUs (AMD EPYC).", "CCSD(T) in a triple-zeta basis, and MP2 in that and a quadruple-zeta one, in PySCF (19 atoms): 12,920 s on 32 vCPUs (AMD EPYC)."]}